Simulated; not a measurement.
{"formula": "Sc11Sb3O24", "space_group": "P1", "property": "orbital make-up of the electronic states", "method": {"name": "r²SCAN, with Löwdin's projections of the states", "program": "our DFT code", "known_error": "In our tests on 61 crystals, our DFT code and VASP agreed within 0.05 eV on a centre and 1 point on a share nine times in ten, but another choice of orbitals often changes a share by 10 to 60% of itself, and typically moves a centre by 0.1 eV, or by 0.3 for an early metal's d and 0.7 for a metal's p."}, "notes": ["Our DFT code projects the states on free atoms' orbitals, made orthogonal by Löwdin's method, and our own script averages over energy, so counts and shares are approximate.", "A shell's centre is the mean energy of the middle 80% of its filled states, over all its element's atoms, and its marks are the means around their 10% and 90% points. Its count includes its share of the bonds, so a formally empty shell has one too.", "What a shell has below the lowest energy that is counted, as in the 2s bands of N, O and F, is left out, so its count can be short.", "Energies are from the valence-band top, and states are counted down to −12 eV, or −17 for Sb 5s. A shell may have gaps between its marks, so its centre is a mean and needn't be a level. Weight in a distant band can pull a mark far out, and the centre too.", "The shares of the highest filled and the lowest empty state are means over any states that are degenerate with them. Those within 0.3 eV can differ, since a flatter band nearby can outweigh that state.", "The rest of the states lies in shells that aren't named, such as most elements' outer s, or in no orbital, as between the atoms. Most metals' empty p shells aren't projected on, so their neighbours' counts and shares take in part of that weight.", "The d shell of Sc is wide enough to take in part of the neighbours' states, so its weight in the filled states can be too high.", "These states are calculated without spin–orbit coupling, which would split Sb 5p.", "The remaining notes are on the crystal's structure and ground state.", "The gap in r²SCAN is typically 20 to 30% too narrow, by our tests."], "values": {"filled_shells": {"Sc 3d": {"electrons_per_atom": 1.2, "centre_eV": -2.32, "lower_mark_eV": -4.1, "upper_mark_eV": -0.8}, "Sb 5s": {"electrons_per_atom": 0.7, "centre_eV": -7.63, "lower_mark_eV": -8.3, "upper_mark_eV": -6.0}, "Sb 5p": {"electrons_per_atom": 1.0, "centre_eV": -4.44, "lower_mark_eV": -5.2, "upper_mark_eV": -2.6}, "O 2p": {"electrons_per_atom": 5.0, "centre_eV": -1.98, "lower_mark_eV": -4.3, "upper_mark_eV": -0.4}}, "shares_within_0.3_eV_of_the_valence_band_top_percent": {"O 2p": 95, "Sc 3d": 3, "the rest": 2}, "shares_within_0.3_eV_of_the_conduction_band_bottom_percent": {"Sb 5s": 32, "O 2p": 28, "Sc 3d": 24, "Sb 5p": 2, "the rest": 13}, "shares_of_the_highest_filled_state_percent": {"O 2p": 97, "Sc 3d": 2, "the rest": 2}, "shares_of_the_lowest_empty_state_percent": {"Sb 5s": 31, "O 2p": 25, "Sc 3d": 22, "Sb 5p": 2, "the rest": 20}}, "structure": {"cell": {"a": 7.86, "b": 7.888, "c": 7.935, "alpha": 71.56, "beta": 72.62, "gamma": 72.35}, "sites": [["Sc", "1a", 0, 0, 0], ["Sc", "1a", 0.0212, 0.7953, 0.6691], ["Sc", "1a", 0.1818, 0.3536, 0.8816], ["Sc", "1a", 0.218, 0.1567, 0.5544], ["Sc", "1a", 0.3196, 0.9736, 0.214], ["Sc", "1a", 0.5068, 0.5031, 0.4774], ["Sc", "1a", 0.5388, 0.287, 0.1694], ["Sc", "1a", 0.6856, 0.8661, 0.377], ["Sc", "1a", 0.7216, 0.6536, 0.0587], ["Sc", "1a", 0.8344, 0.4632, 0.6965], ["Sc", "1a", 0.895, 0.1862, 0.3487], ["Sb", "1a", 0.1105, 0.583, 0.2764], ["Sb", "1a", 0.4028, 0.6781, 0.8335], ["Sb", "1a", 0.6076, 0.0784, 0.7726], ["O", "1a", 0.0234, 0.3567, 0.4059], ["O", "1a", 0.0244, 0.2385, 0.7824], ["O", "1a", 0.1006, 0.1696, 0.1088], ["O", "1a", 0.1154, 0.9936, 0.4566], ["O", "1a", 0.1883, 0.8123, 0.1583], ["O", "1a", 0.2029, 0.8896, 0.781], ["O", "1a", 0.2497, 0.5113, 0.0394], ["O", "1a", 0.2905, 0.581, 0.6917], ["O", "1a", 0.3346, 0.4387, 0.3627], ["O", "1a", 0.3819, 0.2088, 0.6888], ["O", "1a", 0.4405, 0.0706, 0.364], ["O", "1a", 0.4739, 0.1585, 0.9992], ["O", "1a", 0.5187, 0.8399, 0.9004], ["O", "1a", 0.5278, 0.7498, 0.2784], ["O", "1a", 0.5973, 0.6721, 0.6063], ["O", "1a", 0.6058, 0.4923, 0.9364], ["O", "1a", 0.6953, 0.3051, 0.6351], ["O", "1a", 0.6965, 0.4086, 0.2594], ["O", "1a", 0.7481, 0.9874, 0.5529], ["O", "1a", 0.7803, 0.0863, 0.1882], ["O", "1a", 0.8282, 0.9356, 0.8676], ["O", "1a", 0.8881, 0.7168, 0.1847], ["O", "1a", 0.9379, 0.5627, 0.8614], ["O", "1a", 0.9737, 0.6612, 0.503]], "relaxed_in": "r²SCAN", "starting_structure": "a guess, made by putting other elements into another crystal's structure, and relaxing or resizing it with learned potentials"}, "ground_state": {"method": "r²SCAN", "program": "our DFT code", "energy_above_hull_meV_per_atom": 0, "magnetic_order": "none"}, "run_times": {"this_property": ["Our DFT code, r²SCAN single point with density of states (38 atoms, 4×4×4 k-mesh, 8×8×8 k-mesh for the density of states): 5.7 min on 16 vCPUs (AMD EPYC)."]}}